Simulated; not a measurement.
{"property": "nucleation of a metal on a surface: a small cluster, flat against heaped", "metal": "Ru", "atoms": 2, "substrate": "hydroxylated α-Al₂O₃(0001), with 15.3 bridging OH per nm²", "series": ["Ru clusters on hydroxylated α-Al₂O₃(0001), with 15.3 bridging OH per nm², by the number of atoms", "Clusters of 2 atoms on hydroxylated α-Al₂O₃(0001), with 15.3 bridging OH per nm², by the metal", "Clusters of 2 Ru atoms, by the substrate"], "slab": "The slab was cut from the bulk crystal, with 4 Al–O₃–Al layers, of which the lowest is held. Each outer Al was replaced by three H. Its back is bare and relaxed. Its cell has 154 atoms.", "method": "Plane-wave PAW DFT, with a dipole correction, a 2×2 k-mesh and 0.03 eV of Gaussian smearing, from which the energies are extrapolated to none. r²SCAN+rVV10 (cutoff 570 eV) chose the structures. PBEsol (510 eV) and rev-vdW-DF2 (510 eV) relaxed those again wherever they give a value, with no wider search. All are on r²SCAN+rVV10's lattice. HSE06+D3(BJ) (510 eV) gives single points on r²SCAN+rVV10's structures. In the DFT code each final energy had a search for lower electronic states with collinear spins, which doesn't try every magnetic order. There is no spin–orbit, zero-point or thermal term, and no vibrations were calculated. The free atom is in each method's lowest state, which needn't be the real atom's.", "search": "The learned potentials PET-MAD-S v1.6.0 and PET-OMat-S v1.0.0 (with D3) and a third one relaxed 350 random, grown and altered starts, and any that split or came within 4.3 Å of its periodic image was dropped. r²SCAN+rVV10 at 450 eV on a 1×1 k-mesh shifted off Γ began to relax 16 of their low structures, and went on with 8, of which 3 had the full settings. A potential also chose some of the relaxations' steps, but every structure here ends on DFT's own forces (at most 0.06 eV/Å, or 0.08 in the other relaxed methods).", "definitions": "A cluster is heaped if an atom sits on top of others, or stands over 1.2 Å above one and clearly further from the slab, so an upright one counts. Any other is called flat, and can be tilted, puckered or even three-dimensional. Either may be a saddle. One under which a bond of the slab has parted counts apart, as reacted. Reactions, alloying and defects weren't searched for. But for their difference, the energies are of the lower of flat and heaped, and a positive binding is a gain.", "known_errors": "This method missed our own marks against measurements. In r²SCAN+rVV10, dimers' binding on metals had a median error of 47% (0.09 eV; always guessing the measured median gives 34%), too strong in 6 of 14, with the right sign in 10 of 11 changes over 0.1 eV. Lone atoms' binding, nearly all on metals, had a median error of 26% (0.53 eV; always guessing the measured median gives 15%), too strong in 21 of 26, with the right sign in 48 of 62 changes over 0.1 eV. Whether the flat cluster of six is the lower gave the observed wetting in 50 of 59 pairs, and wrongly said 'wets' in 9 and 'does not wet' in 0, while guessing that metals alone are wetted gets 50. No nitride, silica or passivated face was among these. A search of twice the effort from another seed, on 25 random pairs of this sort, ended over 0.1 eV lower for 8 of 129 structures and as much higher for 1 (by at most 1.2 eV, or 11% of that one's binding against free atoms). It found 6 forms that the first hadn't, and missed 3. With a denser mesh (and a metal one layer thicker) or a wider sheet, the binding per atom of 12 clusters of four against free atoms moved by at most 0.09 eV (2%). Heaped less flat moved by at most 0.11 eV (10% of its mean size), but for one case whose new search missed the lowest heap, by 2.0 eV.", "doubts": ["Some of these results are doubtful; see the notes after them."], "energies_eV": {"heaped less flat, for the whole cluster (positive if flat is lower)": {"r²SCAN+rVV10": -0.33, "PBEsol": -0.33, "rev-vdW-DF2": -0.38, "HSE06+D3(BJ)": -0.3}, "binding per atom, against lone adatoms": {"r²SCAN+rVV10": 1.3, "PBEsol": 2.07, "rev-vdW-DF2": 1.9, "HSE06+D3(BJ)": 1.04}, "binding of the last atom, against a lone adatom": {"r²SCAN+rVV10": 2.6, "PBEsol": 4.15, "rev-vdW-DF2": 3.8, "HSE06+D3(BJ)": 2.07}, "energy per atom over the bulk metal": {"r²SCAN+rVV10": 4.37, "PBEsol": 4.77, "rev-vdW-DF2": 4.43}, "binding per atom, against free atoms": {"r²SCAN+rVV10": 2.31, "PBEsol": 2.99, "rev-vdW-DF2": 2.73, "HSE06+D3(BJ)": 1.92}}, "agreement_on_the_sign": {"heaped less flat, for the whole cluster (positive if flat is lower)": "all 4 methods agree", "binding per atom, against lone adatoms": "all 4 methods agree"}, "structures_in_r²SCAN+rVV10": {"surface_cell_ang": [[12.58, 0.0], [-6.29, 10.89]], "flat": {"shape": "a line", "raised_atoms": 0, "distances_between_neighbours_ang": [2.12], "each_atom's_nearest_in_the_slab_ang": ["O 2.20", "O 2.22, H 2.46"], "heights_over_the_clean_slab's_highest_atom_but_H_ang": [2.13, 2.17], "largest_move_of_a_slab_atom_but_H_ang": 0.12, "bader_charge_e": -0.01, "atoms'_Hirshfeld_moments_muB": [2.0, 1.9], "moment_of_the_cell_muB": 4.0, "highest_filled_and_lowest_empty_level_on_the_mesh_from_the_vacuum_eV": [-3.76, -2.93], "binding_within_the_cluster_lifted_off_and_frozen_eV": 2.79, "binding_of_that_frozen_cluster_to_the_slab_eV": 1.5, "distance_to_its_periodic_image_ang": 10.7, "atoms_from_its_middle_ang": ["Ru -0.08 -1.06 -0.02", "Ru 0.08 1.06 0.02"], "nearest_slab_atoms_ang": ["O -0.48 -1.24 -2.17", "O 0.32 1.37 -2.16", "H -2.00 1.03 -1.28", "H -1.30 -0.72 -2.31", "H 1.08 1.98 -2.22", "H -1.19 3.07 -1.30", "H 2.25 -0.44 -1.29", "H -1.26 -3.41 -1.29", "O 2.21 -0.66 -2.23", "O -2.26 0.83 -2.21", "H 1.87 -2.68 -2.11", "Al 0.72 -0.19 -3.10", "H -2.86 -1.13 -1.82", "O 1.12 -3.29 -2.16"]}, "heaped": {"shape": "a line", "raised_atoms": 1, "distances_between_neighbours_ang": [2.14], "each_atom's_nearest_in_the_slab_ang": ["O 2.10, H 2.35", "H 3.16, H 3.47, O 3.51"], "heights_over_the_clean_slab's_highest_atom_but_H_ang": [1.86, 3.36], "largest_move_of_a_slab_atom_but_H_ang": 0.17, "bader_charge_e": -0.05, "atoms'_Hirshfeld_moments_muB": [1.5, 2.5], "moment_of_the_cell_muB": 4.0, "highest_filled_and_lowest_empty_level_on_the_mesh_from_the_vacuum_eV": [-4.11, -2.76], "binding_within_the_cluster_lifted_off_and_frozen_eV": 2.77, "binding_of_that_frozen_cluster_to_the_slab_eV": 1.84, "distance_to_its_periodic_image_ang": 11.2, "atoms_from_its_middle_ang": ["Ru -0.44 0.62 -0.75", "Ru 0.44 -0.62 0.75"], "nearest_slab_atoms_ang": ["O 0.08 -0.02 -2.69", "H -2.35 -0.33 -1.75", "O -1.49 1.91 -2.54", "H 0.90 0.51 -2.79", "H 1.23 2.68 -1.76", "H -2.29 2.39 -2.32", "O -2.53 -0.48 -2.69", "H 1.98 -1.82 -1.73", "O 1.09 2.60 -2.70", "Al -1.40 0.46 -3.89"]}}, "states_in_HSE06+D3(BJ)": {"flat": {"moment_of_the_cell_muB": 4.0, "highest_filled_and_lowest_empty_level_on_the_mesh_from_the_vacuum_eV": [-4.15, -2.44]}, "heaped": {"moment_of_the_cell_muB": 4.0, "highest_filled_and_lowest_empty_level_on_the_mesh_from_the_vacuum_eV": [-4.21, -2.18]}, "clean slab": {"band_edges_from_the_vacuum_on_a_3x3_mesh_through_Gamma_eV": [-6.32, -0.63]}, "D3's_part_of_heaped_less_flat_which_can_jump_with_coordination_eV": 0.15}, "lone_adatom": {"binding_against_the_free_atom_eV": {"r²SCAN+rVV10": 1.01, "PBEsol": 0.92, "rev-vdW-DF2": 0.83, "HSE06+D3(BJ)": 0.88}, "in_r²SCAN+rVV10": {"each_atom's_nearest_in_the_slab_ang": ["O 2.36, O 2.38, H 2.40, H 2.61"], "heights_over_the_clean_slab's_highest_atom_but_H_ang": [2.0], "largest_move_of_a_slab_atom_but_H_ang": 0.12, "bader_charge_e": 0.0, "atoms'_Hirshfeld_moments_muB": [3.7], "moment_of_the_cell_muB": 4.0, "highest_filled_and_lowest_empty_level_on_the_mesh_from_the_vacuum_eV": [-3.62, -2.26]}}, "free_atom's_unpaired_electrons": {"r²SCAN+rVV10": 4.0, "PBEsol": 4.0, "rev-vdW-DF2": 4.0, "HSE06+D3(BJ)": 4.0}, "bulk_metal_cohesive_energy_eV": {"r²SCAN+rVV10": 6.67, "PBEsol": 7.77, "rev-vdW-DF2": 7.16}, "clean_slab_in_r²SCAN+rVV10": {"band_edges_from_the_vacuum_on_a_3x3_mesh_through_Gamma_eV": [-5.57, -0.57]}, "notes_on_the_results": {"doubts": ["With 1 Ru a reacted structure lies lower in r²SCAN+rVV10, so the intact ones that the energies use are only metastable."]}, "run_times": ["relaxations with a learned potential, and not DFT, 5 runs (155 to 156 atoms): 1 to 19 s each on one shared H100.", "search for a cluster's structures on the learned potential PET-MAD-S v1.6.0, 2 runs (155 to 156 atoms): 424 to 1,414 s each on 8 vCPUs (AMD EPYC).", "search for a cluster's structures on the learned potential PET-OMat-S v1.0.0, 2 runs (155 to 156 atoms): 877 to 1,840 s each on 8 vCPUs (AMD EPYC).", "r²SCAN+rVV10 points of a first look at a cluster, in the DFT code, 9 runs (155 to 156 atoms): 321 to 824 s each on 8 vCPUs (AMD EPYC, Intel Xeon).", "r²SCAN+rVV10 points of a first look at a cluster (first steps chosen on PET-MAD-S v1.6.0, corrected to them), in the DFT code, 8 runs (155 to 156 atoms): 207 to 601 s each on 8 vCPUs (AMD EPYC, Intel Xeon).", "r²SCAN+rVV10 points of a first look at a cluster (first steps chosen on PET-OMat-S v1.0.0, corrected to them), in the DFT code, 8 runs (155 to 156 atoms): 299 to 747 s each on 8 vCPUs (AMD EPYC, Intel Xeon).", "r²SCAN+rVV10 points that relax a cluster (first steps chosen on PET-MAD-S v1.6.0, corrected to them), in the DFT code, 5 runs (155 to 156 atoms): 124 to 538 s each on 8 vCPUs (AMD EPYC).", "r²SCAN+rVV10 points that relax a cluster (first steps chosen on PET-OMat-S v1.0.0, corrected to them), in the DFT code (156 atoms): 230 s on 8 vCPUs (AMD EPYC).", "r²SCAN+rVV10 points that relax a cluster, in the DFT code, 7 runs (155 to 156 atoms): 122 to 565 s each on 8 vCPUs (AMD EPYC).", "r²SCAN+rVV10 points that relax a cluster, with the search for lower states (first steps chosen on PET-MAD-S v1.6.0, corrected to them), in the DFT code, 4 runs (155 to 156 atoms): 802 to 1,869 s each on 16 vCPUs (AMD EPYC, Intel Xeon).", "r²SCAN+rVV10 points that relax a cluster, with the search for lower states, in the DFT code, 2 runs (155 to 156 atoms): 774 to 1,189 s each on 16 vCPUs (AMD EPYC).", "PBEsol points that relax a cluster, with the search for lower states (first steps chosen on PET-MAD-S v1.6.0, corrected to them), in the DFT code, 3 runs (155 to 156 atoms): 359 to 462 s each on 16 vCPUs (AMD EPYC, Intel Xeon).", "rev-vdW-DF2 points that relax a cluster, with the search for lower states (first steps chosen on PET-MAD-S v1.6.0, corrected to them), in the DFT code, 3 runs (155 to 156 atoms): 503 to 889 s each on 16 vCPUs (AMD EPYC, Intel Xeon).", "HSE06+D3(BJ) single point of a cluster on its slab, with the search for lower states, in the DFT code, 3 runs (155 to 156 atoms): 130 to 150 s each on one H200.", "r²SCAN+rVV10 single points of a cluster lifted off its slab, with the search for lower states, in the DFT code, 2 runs (2 atoms): 198 to 225 s each on 8 vCPUs (Intel Xeon).", "r²SCAN+rVV10 relaxation of a clean slab (154 atoms): 156 s on 16 vCPUs (AMD EPYC).", "test of whether clusters break a slab's bonds, on the learned potential PET-MAD-S v1.6.0 (158 atoms): 267 s on 4 vCPUs (AMD EPYC).", "test of whether clusters break a slab's bonds, on the learned potential PET-OMat-S v1.0.0 (158 atoms): 370 s on 4 vCPUs (AMD EPYC).", "drawing of a cluster's random starts, 14 runs (155 to 160 atoms): 2 to 3 s each on 4 vCPUs (AMD EPYC, Intel Xeon).", "PBEsol relaxation of a clean slab, 2 runs (154 atoms): 37 to 89 s each on 16 vCPUs (AMD EPYC).", "rev-vdW-DF2 relaxation of a clean slab, 2 runs (154 atoms): 47 to 117 s each on 16 vCPUs (AMD EPYC).", "r²SCAN+rVV10 single point of a clean slab, with the search for lower states, in the DFT code (154 atoms): 119 s on 16 vCPUs (AMD EPYC).", "r²SCAN+rVV10 states of a free atom in the DFT code (1 atoms): 60 s on 8 vCPUs (AMD EPYC).", "r²SCAN+rVV10 relaxation of a bulk metal in the DFT code (2 atoms): 21 s on 8 vCPUs (AMD EPYC).", "r²SCAN+rVV10 single point of a clean slab, for its band edges, in the DFT code (154 atoms): 10 s on one H200.", "PBEsol single point of a clean slab, with the search for lower states, in the DFT code (154 atoms): 77 s on 16 vCPUs (AMD EPYC).", "PBEsol states of a free atom in the DFT code (1 atoms): 14 s on 8 vCPUs (AMD EPYC).", "PBEsol relaxation of a bulk metal in the DFT code (2 atoms): 10 s on 8 vCPUs (AMD EPYC).", "rev-vdW-DF2 single point of a clean slab, with the search for lower states, in the DFT code (154 atoms): 87 s on 16 vCPUs (AMD EPYC).", "rev-vdW-DF2 states of a free atom in the DFT code (1 atoms): 30 s on 8 vCPUs (AMD EPYC).", "rev-vdW-DF2 relaxation of a bulk metal in the DFT code (2 atoms): 11 s on 8 vCPUs (AMD EPYC).", "HSE06+D3(BJ) single point of a clean slab, with the search for lower states, in the DFT code (154 atoms): 43 s on one H200.", "HSE06+D3(BJ) states of a free atom in the DFT code (1 atoms): 48 s on 8 vCPUs (AMD EPYC).", "HSE06+D3(BJ) single point of a clean slab, for its band edges, in the DFT code (154 atoms): 13 s on one H100."]}